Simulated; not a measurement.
{"formula": "Ba3Al2O5Cl2", "space_group": "I2_13", "property": "band gap", "method": {"name": "HSE06, without phonons or spin–orbit coupling, but for the values that name the coupling", "program": "dft", "known_error": "In our tests on crystals other than halides to which it gave 4 to 6 eV, HSE06 missed 14 measured band gaps by 0.4 eV on average, nearly always too narrow, and 28 edges of absorption by as much, either way."}, "structure": {"cell": {"a": 9.748}, "sites": [["Ba", "12b", 0.4062, 0, 0.25], ["Al", "8a", 0.0952, 0.0952, 0.0952], ["O", "8a", 0.4928, 0.4928, 0.4928], ["O", "12b", 0.1282, 0, 0.25], ["Cl", "8a", 0.3079, 0.3079, 0.3079]], "relaxed_in": "r²SCAN", "starting_structure": "a guess, made by putting other elements into another crystal's structure, and relaxing or resizing it with learned potentials"}, "values": {"band_gap_eV": 5.87, "gap_type": "direct", "valence_top_at": "Γ", "conduction_bottom_at": "Γ", "least_direct_gap_eV": 5.87, "band_gap_with_spin_orbit_eV": 5.85}, "ground_state": {"method": "r²SCAN", "program": "dft", "energy_above_hull_meV_per_atom": 0, "band_gap_eV": 4.97, "magnetic_order": "none"}, "notes_on_the_results": {"notes": ["The valence bands are as high at N, to within 0.01 eV.", "The gap with spin–orbit coupling is HSE06's, less the 0.02 eV that the coupling takes from the gap in r²SCAN on this structure."]}, "run_times": {"this_property": ["HSE06 single point with band energies (24 atoms, 3×3×3 k-mesh, bands at 3 k-points): 44 s on 16 vCPUs (Intel Xeon).", "r²SCAN+SOC single point with band energies (24 atoms, 3×3×3 k-mesh, with a search for the band edges over many further k-points): 1.8 min on 16 vCPUs (Intel Xeon).", "Together these used 41 vCPU-minutes.", "Of these, the runs added for a study of the band edges with spin–orbit coupling (methods run: r²SCAN+SOC) used 29 vCPU-minutes.", "A calculation may also rest on runs that weren't added for it."]}}